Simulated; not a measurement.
{"subject": "Segregation of Re to the (10-11)[1-210] symmetric tilt boundary of Ru (hcp)", "series": ["Guests at the (10-11)[1-210] symmetric tilt boundary of Ru (hcp), in which the guest changes", "Re at the grain boundaries of Ru (hcp), in which the boundary changes", "Re at the (10-11)[1-210] symmetric tilt boundary of hcp metals, in which the host changes"], "method": "Plane-wave PAW r²SCAN, at a cutoff of 450 eV, with no spin–orbit coupling, zero-point energy or entropy. The periodic cell has 140 sites and one guest for every 0.66 nm² of the boundary, 8.3 Å from its images. Its size is fixed, and its second boundary, whose atoms are held, is 14.4 Å away. The learned potential PET-MAD proposed forms at the boundary from 19 starts. r²SCAN relaxed 4 of those forms, mostly the likeliest to be lowest. The perfect crystal, in a cell of 96 sites, was searched likewise. The starts had the guest both on sites and in holes, and an atom that it replaces goes to the perfect crystal. A guest beside a vacancy wasn't tried, and a large one may lie lower there. Relaxations ran to 0.015 eV/Å, looser than the program's default, on 6 k-points with a Gaussian smearing of 0.25 eV. Each energy is a single point on 29 k-points, at a smearing of 0.15 eV, with a search for lower electronic states, extrapolated to no smearing. In those the program solves a few k-points and interpolates to the rest, which isn't its default, and the search's trials take a coarser mesh. The other cells' meshes are about as dense. The other methods are such single points on r²SCAN's lowest structures, scaled to their own volume of Ru: PBEsol (360 eV, lengths × 0.9954) and RPBE (360 eV, lengths × 1.0116). Neighbours are an element's atoms up to 1.25 times as far as its nearest. A segregation energy is a form's energy less that of the guest's lowest form in the perfect crystal, so a negative one means that the boundary binds it. Whether the guest would dissolve or precipitate isn't tested.", "known_errors": "In our tests on 14 cases in metals, twice the area moved the lowest segregation energy by 0.04 eV on average (6% of the mean size, and at most 0.20 eV), and the change in the work of separation by 0.05 eV on average (5% of the mean size, and at most 0.39 eV). Harder searches on other potentials found a form over 0.05 eV lower, in the bulk or at the boundary, in none of 40 random cases, and on the faces in 1 of 40.", "lab_check": "This sort missed its lab check, of segregation energies in metals. Differences between guests' enthalpies in one metal were off by 0.43 eV, or 139% of their measured size. The median of three of our higher-energy boundaries stood for a polycrystal. Ours is the lowest site's energy at 0 K, while a measurement is made hot, and averages over many sites.", "clean_boundary": {"method": "r²SCAN", "crystal": "hcp", "disorientation_deg": 57.59, "energy_J_m2": 0.591, "excess_volume_A": 0.06, "work_of_separation_J_m2": 5.73, "roomiest_hole_radius_A": 1.89, "roomiest_hole_radius_in_the_bulk_A": 1.89, "repeat_in_coincidence_cells": 1, "found_by": "A search of 1,969 trials on interatomic potentials, ranked by the learned PET-MAD, varied the grains' slide, the boundary's number of atoms and its repeat, at the crystal's composition. r²SCAN relaxed the lowest candidates, and this is the lowest of those that ended soundly, or the simplest that ties with it."}, "in_the_perfect_crystal": [{"form": "in place of Ru", "r²SCAN": {"site_without_the_guest": {"neighbours": "12 Ru at a mean 2.67 Å", "Voronoi_volume_A3": 13.5}, "guest_to_neighbours_A": {"Ru": [2.64, 2.64, 2.64, 2.64, 2.64, 2.64, 2.71, 2.71, 2.71, 2.71, 2.71, 2.71]}, "guest_Voronoi_volume_A3": 13.5, "largest_move_of_the_host_A": 0.01, "guest_Bader_charge_e": 0.35}}], "at_the_boundary": [{"form": "in place of Ru, on the plane (the roomiest site)", "such_places_per_nm2": 7.6, "r²SCAN": {"site_without_the_guest": {"neighbours": "13 Ru at a mean 2.75 Å", "Voronoi_volume_A3": 14.1}, "guest_to_neighbours_A": {"Ru": [2.62, 2.62, 2.63, 2.7, 2.7, 2.72, 2.73, 2.73, 2.73, 2.88, 2.88, 2.88, 2.88]}, "guest_Voronoi_volume_A3": 14.1, "largest_move_of_the_host_A": 0.02, "guest_Bader_charge_e": 0.33, "segregation_energy_eV": -0.07}}, {"form": "in place of Ru, 2.3 Å from the plane", "such_places_per_nm2": 15.21, "r²SCAN": {"site_without_the_guest": {"neighbours": "12 Ru at a mean 2.69 Å", "Voronoi_volume_A3": 13.7}, "guest_to_neighbours_A": {"Ru": [2.52, 2.6, 2.64, 2.64, 2.69, 2.69, 2.69, 2.69, 2.7, 2.7, 2.87, 2.87]}, "guest_Voronoi_volume_A3": 13.7, "largest_move_of_the_host_A": 0.02, "guest_Bader_charge_e": 0.37, "segregation_energy_eV": 0.0}}, {"form": "in place of Ru, 1.9 Å from the plane", "such_places_per_nm2": 15.21, "r²SCAN": {"site_without_the_guest": {"neighbours": "12 Ru at a mean 2.68 Å", "Voronoi_volume_A3": 13.6}, "guest_to_neighbours_A": {"Ru": [2.6, 2.62, 2.62, 2.67, 2.69, 2.69, 2.71, 2.71, 2.71, 2.71, 2.72, 2.72]}, "guest_Voronoi_volume_A3": 13.6, "largest_move_of_the_host_A": 0.02, "guest_Bader_charge_e": 0.34, "segregation_energy_eV": 0.0}}, {"form": "in place of Ru, on the plane (the tightest site)", "such_places_per_nm2": 7.6, "r²SCAN": {"site_without_the_guest": {"neighbours": "11 Ru at a mean 2.61 Å", "Voronoi_volume_A3": 13.0}, "guest_to_neighbours_A": {"Ru": [2.52, 2.52, 2.61, 2.61, 2.62, 2.62, 2.62, 2.62, 2.63, 2.71, 2.71]}, "guest_Voronoi_volume_A3": 13.0, "largest_move_of_the_host_A": 0.02, "guest_Bader_charge_e": 0.37, "segregation_energy_eV": 0.04}}], "lowest_form": {"segregation_energy_eV": {"r²SCAN": -0.07, "PBEsol": -0.09, "RPBE": -0.06}, "agreement": "The methods agree on the sign. In r²SCAN, PBEsol and RPBE the boundary binds the guest. They span 0.03 eV, or 33% of the largest."}, "structure": {"about": "The lowest form at the boundary, relaxed in r²SCAN, in Å, from the guest outwards. The boundary is normal to z.", "cell": [[6.76, -4.863, 0.0], [6.76, 4.863, 0.0], [0.0, 0.0, 28.861]], "atoms": "Re 0.00 0.00 0.00; Ru 1.35 -2.24 0.00; Ru -1.35 -2.24 0.00; Ru 0.00 2.63 0.00; Ru 2.70 0.01 0.00; Ru -2.70 0.01 0.00; Ru 1.36 1.42 1.89; Ru 1.36 1.43 -1.89; Ru -1.36 1.42 -1.89; Ru -1.36 1.42 1.89; Ru 1.35 -1.15 2.28; Ru -1.35 -1.15 -2.28; Ru -1.35 -1.15 2.28; Ru 1.35 -1.15 -2.28; Ru 2.70 2.63 0.00; Ru -2.71 2.63 0.00; Ru 0.00 -3.43 -1.89; Ru 0.00 -3.43 1.89; Ru 0.00 0.34 -3.98; Ru 0.00 0.34 3.98; Ru 0.00 3.71 -2.28; Ru 0.00 3.71 2.28; Ru 4.05 1.43 1.89; Ru 4.06 1.43 -1.89; Ru -4.06 1.43 -1.89; Ru -4.06 1.43 1.89; Ru -4.05 -1.15 -2.28; Ru -4.06 -1.14 2.28; Ru 4.06 -1.14 2.28; Ru 4.06 -1.15 -2.28; Ru 2.70 0.34 -3.98; Ru 2.70 0.34 3.98; Ru -2.70 0.34 -3.98; Ru -2.70 0.34 3.98; Ru 0.00 -2.28 -4.30; Ru 0.00 -2.28 4.30; Ru 1.35 2.59 4.30; Ru -1.35 2.59 4.30; Ru -1.35 2.59 -4.30; Ru 1.35 2.59 -4.30; Ru 5.42 0.00 0.00; Ru -5.42 0.00 0.00; Ru -2.71 -2.27 -4.30; Ru 2.71 -2.28 4.30; Ru 2.71 -2.27 -4.30; Ru -2.71 -2.28 4.30; Ru -1.35 -0.79 -6.02; Ru 1.35 -0.79 -6.02; Ru 1.35 -0.79 6.02; Ru -1.35 -0.79 6.02; Ru 0.00 1.46 -6.36; Ru 0.00 1.46 6.37; Ru 5.41 0.34 3.98; Ru 5.41 0.34 -3.98; Ru -5.41 0.34 -3.98; Ru -5.41 0.34 3.98; Ru -2.70 1.46 -6.36; Ru -2.70 1.46 6.36; Ru 2.71 1.46 -6.36; Ru 2.71 1.46 6.36; Ru 0.00 4.08 6.02; Ru 0.00 4.08 -6.02; Ru -4.06 -0.78 -6.02; Ru 4.06 -0.79 6.02; Ru 4.06 -0.78 -6.02; Ru -4.06 -0.79 6.02; Ru -1.35 -3.41 -6.36; Ru 1.35 -3.41 -6.36; Ru -1.35 -3.41 6.37; Ru 1.35 -3.41 6.37; Ru 0.00 -1.91 -8.07; Ru 0.00 -1.91 8.07; Ru -1.35 0.33 -8.42; Ru 1.35 0.33 -8.41; Ru -1.35 0.33 8.42; Ru 1.35 0.33 8.42; Ru -1.35 2.95 -8.07; Ru 1.35 2.95 -8.07; Ru -1.35 2.95 8.07; Ru 1.35 2.95 8.07; Ru -2.70 -1.91 -8.07; Ru -2.70 -1.91 8.07; Ru 2.70 -1.91 -8.07; Ru 2.70 -1.91 8.07; Ru -4.05 0.33 -8.41; Ru -4.05 0.33 8.42; Ru 4.06 0.33 -8.41; Ru 4.06 0.33 8.42; Ru 0.00 -4.53 -8.42; Ru 0.00 -4.53 8.42; Ru 0.00 1.82 -10.13; Ru 0.00 1.82 10.14; Ru 0.00 -0.80 -10.46; Ru 0.00 -0.80 10.46; Ru -2.70 1.82 -10.13; Ru 2.71 1.82 -10.13; Ru -2.70 1.82 10.14; Ru 2.71 1.82 10.14; Ru -1.35 -3.04 -10.13; Ru 1.35 -3.04 -10.13; Ru -1.35 -3.04 10.14; Ru 1.35 -3.04 10.14; Ru -2.70 -0.80 -10.46; Ru -2.70 -0.80 10.46; Ru 2.71 -0.80 -10.46; Ru 2.71 -0.80 10.46; Ru -5.41 -0.80 -10.46; Ru -5.41 -0.80 10.46; Ru 5.41 -0.80 -10.46; Ru 5.41 -0.80 10.46; Ru -1.35 0.69 -12.15; Ru 1.35 0.69 -12.15; Ru -1.35 0.69 12.15; Ru 1.35 0.69 12.15; Ru -1.35 -1.88 -12.55; Ru 1.36 -1.88 -12.55; Ru -1.35 -1.88 12.55; Ru 1.36 -1.88 12.55; Ru -4.05 0.69 -12.15; Ru -4.05 0.69 12.15; Ru 4.06 0.69 -12.15; Ru 4.06 0.69 12.15; Ru 0.00 -4.17 -12.15; Ru 0.00 -4.17 12.15; Ru 0.00 2.98 -12.55; Ru 0.00 2.98 12.55; Ru -4.05 -1.88 -12.55; Ru -4.05 -1.88 12.55; Ru 4.06 -1.88 -12.55; Ru 4.06 -1.88 12.55; Ru 0.00 -0.46 -14.43; Ru -1.35 1.78 -14.43; Ru 1.36 1.78 -14.43; Ru -2.70 -0.46 -14.43; Ru 2.71 -0.46 -14.43; Ru 0.00 -3.08 -14.43; Ru -4.05 1.78 -14.43; Ru 4.06 1.78 -14.43; Ru -5.41 -0.46 -14.43; Ru 5.41 -0.46 -14.43"}, "run_times": ["relaxations with the learned potential PET-MAD, which propose the guest's sites, 2 runs (96 to 140 atoms): 116 to 168 s each on 16 vCPUs (AMD EPYC, Intel Xeon).", "r²SCAN relaxation, 10 runs (96 to 140 atoms): 79 to 969 s each on 8 vCPUs (AMD EPYC, Intel Xeon).", "r²SCAN single point, with a search for lower electronic states, in the DFT code, 2 runs (96 atoms): 659 to 2,669 s each on 8 vCPUs (AMD EPYC, Intel Xeon).", "PBEsol stresses of the perfect crystal, for its lattice, in the DFT code (2 atoms): 13 s on 16 vCPUs (AMD EPYC).", "PBEsol single point, with a search for lower electronic states, in the DFT code, 2 runs (96 atoms): 295 to 605 s each on 8 vCPUs (AMD EPYC, Intel Xeon).", "RPBE stresses of the perfect crystal, for its lattice, in the DFT code (2 atoms): 13 s on 16 vCPUs (AMD EPYC).", "RPBE single point, with a search for lower electronic states, in the DFT code, 2 runs (96 atoms): 255 to 512 s each on 8 vCPUs (AMD EPYC, AMD EPYC 9755).", "r²SCAN single point, with a search for lower electronic states, in the DFT code (140 atoms): 46 s on one H100.", "r²SCAN single point, with a search for lower electronic states, in the DFT code, 4 runs (140 atoms): 986 to 1,320 s each on 16 vCPUs (AMD EPYC, AMD EPYC 9755, Intel Xeon).", "PBEsol single point, with a search for lower electronic states, in the DFT code (140 atoms): 668 s on 16 vCPUs (AMD EPYC 9755).", "PBEsol single point, with a search for lower electronic states, in the DFT code (140 atoms): 20 s on one H200.", "RPBE single point, with a search for lower electronic states, in the DFT code (140 atoms): 1,121 s on 16 vCPUs (Intel Xeon).", "RPBE single point, with a search for lower electronic states, in the DFT code (140 atoms): 31 s on one H200."]}